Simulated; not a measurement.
{"film": "amorphous In–Ga–Zn oxide (In:Ga:Zn = 1:3:6)", "defect": "one Cl in place of an O", "series": "Cl atoms in place of O in amorphous In–Ga–Zn oxide (In:Ga:Zn = 1:3:6), from site to site", "method": "Plane-wave PAW DFT in our DFT code, at the one k-point (¼, ¼, ¼) and at the film's own fixed lattice. r²SCAN found the structures, with the middle of a smooth cutoff at 330 eV in the searches and then at 540 eV. HSE06, DD-PBE0 and HISS are single points at those structures, at 510 eV. DD-PBE0 has 1/ε∞ = 0.288 of exact exchange, by the film's calculated ε∞, and HISS is a double range-separated hybrid. An even number of electrons was relaxed without spin, and then tested for a lower magnetic state in r²SCAN, but not in the hybrids. \"HSE06, relaxed\" is no single point, but has each structure converged again in HSE06. At each charge DFT relaxed starting structures about the site. Where a first round of those gave a form of the wanted sort, with an even number of electrons, a learned potential proposed more. The lowest form of that sort was taken, which needn't be the lowest in the cell. Where hops were searched, it then settled, step by step, into any lower minimum that it reaches with its charge kept, either over less than 0.2 eV or, if that minimum is no hop away, by a way no higher than its lowest hop. The film wasn't annealed about it. At +1 it's the ion Cl⁻ at the chosen O's site, or within 2.5 Å of it. At −1, r²SCAN searched for a form that traps two further electrons on metals, of which one lies within 4.2 Å of that site or of the ion. Where there is none, or the level (+1/−1) lies over the conduction edge, it's a shallow donor as far as this search shows, and any such trap is at most metastable. Its starts had the ion at or beside its site, so that form and level are for an ion that has had no time to diffuse away. Parting into a neutral vacancy and a distant ion is often lower, and is estimated apart, where both were calculated. That adds the vacancy's formation energy to that of the added ion that is its cell's lowest in r²SCAN, with no interaction or barrier. Charge 0 wasn't searched, since all three traps of one electron that we tested gave it to the band in a larger cell. A hop moves the defect by over 1.5 Å, or changes which anions are bonded to each other. It keeps its charge all the way, and in r²SCAN has a barrier back of at least 0.15 eV. Ways on which the charge leaves for a band weren't aimed at, and don't count. A move of under 2.5 Å counts only if the ion both loses a metal and gains one. Changing places with an O was hardly searched. A hop may only cross the void that it's in, and leaving that can take several times as much, so the lowest doesn't show how mobile it is. Its hops were aimed at places between the film's atoms. Most leave its own site vacant, though an O may move in. Those by way of a second vacancy, which may be far lower, weren't searched. A hop's barrier is r²SCAN's highest saddle over the start, with no zero-point energy or correction for images. Where it has several, those within 0.1 eV of that one were tested too, and some lower ones, as where its prefactor is large. Its rate adds the waiting time over any of them that lengthens the wait by a quarter or more in some method. An untested one may still be the slowest. A rate is along that one way, and counts no time in any minimum but the start. A hop's end may fall further. A single hop may be undone, so these aren't the activation energies of diffusion. Climbing-image nudged elastic bands (NEBs) ran towards the likeliest neighbouring minima. A saddle was sought at each hump, and any that converged was relaxed down both sides, until saddles, or NEBs with no hump, joined the two ends, or a few rounds had run. The lowest hops found are given, with each sort of end in turn. Rates are from harmonic transition-state theory with quantum modes and no thermal expansion, times Skodje and Truhlar's tunnelling factor for a parabolic barrier. A prefactor is one saddle's rate divided by exp(−barrier/kT), so it includes the zero-point energy, which the barrier leaves out. Every method's rate has r²SCAN's prefactor, in which any other mode within 15 cm⁻¹ of zero counts as 15. The modes are the whole cell's, at the lower cutoff. Structures and charges are r²SCAN's. A way that was still unjoined after a few rounds of NEBs was dropped, unless those put it under every joined hop, in which case more were run. In, Ga and Zn count as bonded to O, F or N within 2.65, 2.35 and 2.5 Å, and to Cl within 0.35 more. Two anions are bonded within 2.1 Å, or 2.3 with Cl. A metal's count of O leaves out an added O₂. Its bond to O is broken or made if it passes that length by 0.15 Å on both sides.", "film's_making": "The film is modelled by 8 cubic, periodic and stoichiometric cells of 154 atoms, with no surface and no hydrogen of their own. A learned potential cooled each from a melt, at 10 K/ps from 1,900 to 700 K, at no pressure. r²SCAN relaxed the cells to zero pressure, though a cube keeps a shear stress of about 1 GPa, and aged them: it put a vacancy (neutral, and +2) or a proton at each O, or a hydride beside each metal atom, relaxed, undid that and relaxed again, and kept any form that was over 0.04 eV lower with no O–O or metal–metal bond. A wider search can still find lower ones. A sputtered or ALD film isn't made so, and its structure may differ.", "known_errors": "At 14 sites of seven such defects in two compositions, r²SCAN's search was repeated with about twice the starts and paths. Two, of F and Cl in an O's place, found lower starts and hadn't ended. Of the others' 14 lowest barriers, eight stayed within 0.05 eV, and six fell, by 3 to 23%, so a lower hop is often missed. Converged again in cells four times as large, in r²SCAN at the lower cutoff, 13 barriers moved by 0.06 eV (root mean square; 4% of their mean), and one of them by about 20%. Another, which moves 26 atoms, didn't converge there. At the same structures, 94 r²SCAN barriers, none of them O₂'s, differed in VASP by 0.05 eV (root mean square; 4% of their mean), and the oxide ion's by 9%. Against the RPA at the same structures, 131 barriers of F, Cl, N₂ and the oxide ion differed by 8% in r²SCAN, 4% in HSE06, 5% in DD-PBE0 and 14% in HISS (root mean squares, over their mean of 1.3 eV). These defects' prefactors weren't tested, and nor was the harmonic approximation.", "lab_check": "We know of no measured barrier or rate that is surely this defect's, so these values are unchecked.", "cell": {"atoms": "In7 Ga21 Zn42 O84", "side_Å": 12.48, "film's_density_g/cm³": 5.44}, "site": "cell 8, site 103 (Ga2Zn), an O that was chosen at random, apart from its cell's others", "charges": [{"charge": "+1", "start": {"it_is": "a chloride ion", "its_anions": [{"atom": "Cl", "its_metals_(and_how_many_O_each_has)": "Zn at 2.36 Å (3 O), Ga at 2.56 Å (4 O)", "Bader_charge_e": -0.66}]}, "search": "36 relaxations at neighbouring places, 26 NEBs and 23 saddles, some of which may be the same", "hops": [{"hop": "Cl shifts within its site", "its_move_Å": 2.78, "its_metals": {"kept": "Zn", "lost": "Ga", "gained": "Zn2"}, "from_its_site_at_the_start_and_the_end_Å": [1.5, 1.5], "an_O_ends_within_1_Å_of_where_it_was": false, "saddles_on_the_way": 2, "film's_change": {"furthest_move": "Cl by 2.78 Å", "move_over_0.5_Å": "1 Cl, 3 O, 2 Zn and 1 Ga", "bonds_broken": "1 In–O, 1 Ga–O and 4 Zn–O", "bonds_made": "1 In–O, 1 Ga–O and 3 Zn–O"}, "saddle": {"its_unstable_mode_moves_most": "Cl", "its_anions": [{"atom": "Cl", "its_metals_(and_how_many_O_each_has)": "Ga at 2.30 Å (4 O), Zn at 2.32 Å (3 O)", "Bader_charge_e": -0.64}], "atoms_within_3.5_Å_of_the_moving_Cl_xyz": "Cl 0.00 0.00 0.00; Ga -0.61 -1.44 1.69; Zn 1.30 0.93 1.68; Ga -1.09 -0.16 -2.49; O 0.65 0.53 -2.66; O -0.23 0.24 2.79; Ga 1.91 1.35 -1.60; O 1.87 2.17 0.15; O -1.14 -1.89 -1.93; O -2.37 0.82 -1.62; O 0.98 -2.38 1.66; O -2.11 -2.13 0.72; Zn -1.80 2.59 -1.27", "imaginary_wavenumber_cm⁻¹": 68}, "end": {"it_is": "a chloride ion", "its_anions": [{"atom": "Cl", "its_metals_(and_how_many_O_each_has)": "Zn at 2.26 Å (3 O), Zn at 2.76 Å (4 O), Zn at 2.76 Å (3 O)", "Bader_charge_e": -0.67}]}, "end_over_the_start_eV": {"r²SCAN": -0.23, "HSE06": -0.25, "DD-PBE0": -0.27, "HISS": -0.33, "HSE06, relaxed": -0.25}, "barrier_eV": {"r²SCAN": 0.53, "HSE06": 0.59, "DD-PBE0": 0.6, "HISS": 0.63, "HSE06, relaxed": 0.59}, "barrier's_range_across_methods": {"eV": 0.1, "percent_of_their_mean": 17}, "zero-point_change_eV": -0.04, "rates": {"100 °C": {"prefactor_THz": 3.2, "log10_of_the_rate_per_second": {"r²SCAN": 5.3, "HSE06": 4.6, "DD-PBE0": 4.4, "HISS": 4.0, "HSE06, relaxed": 4.5}, "range_in_decades": 1.3}, "250 °C": {"prefactor_THz": 2.8, "log10_of_the_rate_per_second": {"r²SCAN": 7.3, "HSE06": 6.8, "DD-PBE0": 6.7, "HISS": 6.4, "HSE06, relaxed": 6.7}, "range_in_decades": 0.9}, "400 °C": {"prefactor_THz": 2.6, "log10_of_the_rate_per_second": {"r²SCAN": 8.4, "HSE06": 8.0, "DD-PBE0": 8.0, "HISS": 7.7, "HSE06, relaxed": 8.0}, "range_in_decades": 0.7}}}], "barriers_of_the_other_hops_that_were_found,_in_r²SCAN_at_the_lower_cutoff_eV": [0.79], "notes": ["While its hops were searched, it settled 0.26 eV under the first search's lowest form, in r²SCAN, and they start from there.", "r²SCAN's search also met a minimum 0.90 eV under the start, with the defect 3.5 Å away and 8 of the atoms moved by over 0.5 Å."]}], "note_on_the_runs": "A run of rough relaxations has up to four, with the time of all and the steps of the longest.", "run_times": ["rough r²SCAN relaxations of a search, in our DFT code, 10 runs (154 atoms): 178 to 1,494 s each on 4 vCPUs (AMD EPYC, Intel Xeon).", "rough r²SCAN bands, with their saddles and descents, in our DFT code, 26 runs (154 atoms): 137 to 3,091 s each on 4 vCPUs (AMD EPYC, Intel Xeon).", "r²SCAN saddle search and single point, in our DFT code (154 atoms): 593 s on 8 vCPUs (Intel Xeon).", "single points in HSE06, DD-PBE0, HISS, with the search for lower states, in our DFT code, 2 runs (154 atoms): 36 to 46 s each on one H100.", "HSE06 saddle search and single point, in our DFT code (154 atoms): 28 s on one H100.", "r²SCAN relaxation and single point, in our DFT code (154 atoms): 488 s on 8 vCPUs (Intel Xeon).", "HSE06 relaxation and single point, in our DFT code (154 atoms): 22 s on one H100.", "the whole cell's rough r²SCAN force constants, by finite differences, in our DFT code, 2 runs (154 atoms): 174 to 219 s each on one H100."]}